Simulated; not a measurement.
{"material": "Pm-3m MgPd(110) on R-3m GaGeTe(0001)", "family": "metals on semiconductors and insulators", "design": {"substrate": "GaGeTe", "film": "MgPd", "fit": 1}, "method": "One abrupt interface between two stoichiometric slabs in vacuum, at 0 K, with the film strained to the substrate. Indices are on the axes of each space group's standard setting. Each crystal was relaxed beforehand in r²SCAN+rVV10 in VASP. The learned potential PET-MAD ranked its faces and endings, and with D3 chose the arrangement, and but for magnetic metals and some other magnets set the film's thinning and inner displacements and each slab's far face, which DFT holds as they are. r²SCAN+rVV10 in our DFT code (PAW, 480 eV, dipole correction) relaxed up to 6 Å on each side of the interface, and the same atoms of each slab alone, for up to three pairs of endings. The values are those of the pair with the highest work of separation less the cost of its two cuts, which is the potential's less what the bare slabs gain in DFT. Band edges are those of the unstrained bulk crystals in HSE06, plus any spin–orbit shift from r²SCAN in VASP, lined up by the atoms' potentials in each slab's middle, and followed to the interface along any field there.", "check_against_measurements": {"summary": "The barriers were compared with published measurements on 249 pairs, whatever face was measured and with a pair's two barriers related by its measured gap, and were 0.45 eV off for electrons and 0.53 for holes (root mean square), with the largest misses on wide gaps. Their differences between two substrates under one metal beat predicting none, though for electrons only narrowly without the gaps of over 5 eV, but those between two metals on one substrate didn't: they were 0.44 eV off against 0.38, though 70% of those measured at 0.2 eV or more had the right sign. The works were compared with those of 62 pairs, mostly from liquid drops on ceramics or glass and then raised by 28% (the median by which the solid metals' calculated surface energies exceed their liquids' measured surface tensions), and were 0.76 J/m² too high on average, most of all on nitrides, SiC and diamond, and their differences were worse than predicting none (1.04 against 0.54 J/m²). The dipole is unchecked. Where two metals' barriers were calculated to differ by 0.65 eV or more, the measured difference was typically a third of that, so a ranking of metals is the calculation's, and may not hold in real contacts. The 25 electron barriers that were calculated at 0.6 eV or less, with 1.5 eV or more for holes, were 0.5 eV too low on average. About a fifth of the library was added after this comparison: most of its magnets, ordered alloys and semimetals, every crystal of over 24 atoms, and those with Pr, Nd or a noble gas. Eleven electron barriers with those metals, seven of them Cr's, were then 0.77 eV off, or 0.43 without Cr on BN, which was 2.2 eV too low. Three more were stopped unfinished.", "properties": {"electron barrier": {"bar": "missed, with an error in a change of substrate of 0.63 eV, against a bar of 0.40 and 1.31 for predicting no change", "least_change_taken_as_resolved": "0.65 eV"}, "hole barrier": {"bar": "missed, with an error in a change of substrate of 0.80 eV, against a bar of 0.40 and 1.71 for predicting no change", "least_change_taken_as_resolved": "0.8 eV"}}, "failed": {"a barrier's change between two metals on one substrate": "an error of 0.44 eV, against a bar of 0.40 and 0.38 for predicting no change", "work of separation": "an error in a change of 1.04 J/m², against a bar of 0.45 and 0.54 for predicting no change"}}, "known_limit": "Against measurements of liquid metals on crystals with a gap, this method's works of separation did worse than predicting no change. They are those of ideal, clean faces, and can be many times the measured ones, above all on diamond, SiC and nitrides. Our DFT code often warns that a k-mesh, which is shifted off Γ, lacks the crystal's symmetry. For 107 bulk crystals with that warning, the HSE06 gaps were within 0.1 eV of VASP's. Its effect on the slabs is untested.", "warnings": ["Spin–orbit coupling may close or invert GaGeTe's gap, which these edges don't allow for, so they may be out by a few tenths of an eV.", "Nothing tests how far the two crystals would react in time, or whether this interface could be grown. Other faces, endings or oxygen contents can give very different values."], "caution": "Some of these results are doubtful; see the notes after them.", "substrate": {"formula": "GaGeTe", "space_group": "R-3m", "lattice_lengths_A": [4.054, 4.054, 35.182], "face": "(0001)", "cells_in_the_ending": 1, "outer_planes_before_relaxing": "Te, Ga at 1.3 Å", "on_the_relaxed_bare_face": "each element's outermost atom lies at a depth of 0.0 Å for Te, 1.3 Å for Ga and 3.7 Å for Ge", "hse06_gap_eV": 0.8, "r2scan_rvv10_gap_without_spin_orbit_coupling_eV": 0.51, "spin_orbit_coupling_included": true, "bare_ionisation_energy_eV": 4.62, "bare_electron_affinity_eV": 3.82}, "film": {"formula": "MgPd", "space_group": "Pm-3m", "lattice_lengths_A": [3.142, 3.142, 3.142], "face": "(110)", "cells_in_the_ending": 1, "outer_planes_before_relaxing": "MgPd, MgPd at 2.2 Å", "on_the_relaxed_bare_face": "each element's outermost atom lies at a depth of 0.0 Å for Mg and 0.3 Å for Pd", "note": "The lattice lengths are the unstrained crystal's, and the bare levels the strained film's.", "bare_work_function_eV": 4.19}, "fit": "8 cells of MgPd(110) on 8 of GaGeTe(0001), with [1-11] along [41-50], in 113.9 Å² and 192 atoms; the film is strained by +3.8% and −1.8% in the plane and −0.5% along its normal", "values": {"electron_barrier_eV": 0.23, "hole_barrier_eV": 0.57, "work_of_separation_J_per_m2": 0.67, "shortest_distance_across_A": 2.69, "interface_dipole_eV": 0.14}, "standard_errors": {"electron_barrier_eV": 0.2, "hole_barrier_eV": 0.2, "interface_dipole_eV": 0.2}, "definitions": {"electron_barrier_eV": "The substrate's conduction edge less the Fermi level.", "hole_barrier_eV": "The Fermi level less the substrate's valence edge.", "work_of_separation_J_per_m2": "The energy to part the interface into two relaxed slabs, with the film still strained.", "shortest_distance_across_A": "The shortest distance between an atom of the substrate and one of the film.", "interface_dipole_eV": "How far joining raises the film's levels against the substrate's, from where a common vacuum level puts them.", "standard_errors": "Rough allowances for tied endings, a field in a slab, charge in r²SCAN's bands or a semimetal's gap on the k-mesh. They aren't statistical, and leave out the method's own error."}, "search": ["the learned potential PET-MAD, with D3's dispersion, relaxed 32 placings, and has a work of separation of 0.80 J/m² for this one", "GaGeTe ends, before relaxing and in one cell of its face, in Te, Ga at 1.3 Å", "MgPd ends, before relaxing and in one cell of its face, in MgPd, MgPd at 2.2 Å"], "other_endings": [], "bonding": "shortest distance across 2.69 Å (Pd–Te, the film's atom first); contacts within 1.17 times their covalent radii and 0.7 Å of both atoms' shortest: Pd–Te 5.3 per nm² at 2.69–2.95 Å, Mg–Te 5.3 per nm² at 2.88–3.15 Å", "structure": {"cell_A": [[-2.027, 10.532, 0.0], [-10.135, -3.511, 0.0], [0.0, 0.0, 48.0]], "symbols": "Te Ga Ge Ge Ga Te Te Ga Ge Ge Ga Te Te Ga Ge Ge Ga Te Te Ga Ge Ge Ga Te Te Ga Ge Ge Ga Te Te Ga Ge Ge Ga Te Te Ga Ge Ge Ga Te Te Ga Ge Ge Ga Te Te Ga Ge Ge Ga Te Te Ga Ge Ge Ga Te Te Ga Ge Ge Ga Te Te Ga Ge Ge Ga Te Te Ga Ge Ge Ga Te Te Ga Ge Ge Ga Te Te Ga Ge Ge Ga Te Te Ga Ge Ge Ga Te Mg Pd Mg Pd Mg Pd Mg Pd Mg Pd Mg Pd Mg Pd Mg Pd Mg Pd Mg Pd Mg Pd Mg Pd Mg Pd Mg Pd Mg Pd Mg Pd Mg Pd Mg Pd Mg Pd Mg Pd Mg Pd Mg Pd Mg Pd Mg Pd Mg Pd Mg Pd Mg Pd Mg Pd Mg Pd Mg Pd Mg Pd Mg Pd Mg Pd Mg Pd Mg Pd Mg Pd Mg Pd Mg Pd Mg Pd Mg Pd Mg Pd Mg Pd Mg Pd Mg Pd Mg Pd Mg Pd Mg Pd Mg Pd", "substrate_atoms": 96, "positions_from_the_learned_potential_A": [[-8.1, 0.0, 7.15], [-6.07, 1.17, 8.4], [-6.08, 1.17, 10.83], [-8.11, 2.34, 11.64], [-8.11, 2.34, 14.06], [-6.08, 3.51, 15.32], [-8.11, 2.34, 18.89], [-10.13, 3.51, 20.15], [-6.08, 3.51, 22.57], [-6.08, 1.17, 23.38], [-6.09, 1.11, 25.82], [-8.1, 2.29, 27.2], [-10.13, 3.51, 7.15], [-8.1, 4.68, 8.4], [-8.11, 4.68, 10.83], [-10.13, 5.85, 11.64], [-10.13, 5.85, 14.06], [-8.11, 7.02, 15.32], [-10.13, 5.85, 18.89], [-10.13, -3.51, 20.15], [-8.11, 7.02, 22.57], [-8.12, 4.68, 23.4], [-8.21, 4.66, 25.85], [-10.15, 5.85, 27.37], [-4.05, 0.0, 7.15], [-2.02, 1.17, 8.4], [-2.03, 1.17, 10.83], [-4.05, 2.34, 11.64], [-4.05, 2.34, 14.06], [-2.03, 3.51, 15.32], [-4.05, 2.34, 18.89], [-6.08, 3.51, 20.15], [-2.03, 3.51, 22.57], [-2.02, 1.18, 23.37], [-1.97, 1.24, 25.79], [-4.03, 2.35, 27.09], [-6.07, 3.51, 7.15], [-4.05, 4.68, 8.4], [-4.05, 4.68, 10.83], [-6.08, 5.85, 11.64], [-6.08, 5.85, 14.06], [-4.05, 7.02, 15.32], [-6.08, 5.85, 18.89], [-8.11, 7.02, 20.15], [-4.05, 7.02, 22.57], [-4.05, 4.68, 23.35], [-4.03, 4.68, 25.76], [-6.09, 5.79, 27.03], [-8.1, 7.02, 7.15], [-6.07, 8.19, 8.4], [-6.08, 8.19, 10.83], [-6.08, -1.17, 11.64], [-6.08, -1.17, 14.06], [-4.05, -0.0, 15.32], [-6.08, -1.17, 18.89], [-8.11, -0.0, 20.15], [-4.05, -0.0, 22.57], [-6.09, 8.19, 23.34], [-6.07, 8.15, 25.75], [-5.96, -1.2, 27.23], [-12.15, 7.02, 7.15], [-8.1, -2.34, 8.4], [-8.11, -2.34, 10.83], [-10.13, -1.17, 11.64], [-10.13, -1.17, 14.06], [-8.11, -0.0, 15.32], [-10.13, -1.17, 18.89], [-2.03, 3.51, 20.15], [-8.11, -0.0, 22.57], [-8.1, -2.34, 23.42], [-8.07, -2.35, 25.89], [-10.13, -1.12, 27.21], [-2.02, 3.51, 7.15], [-10.13, 1.17, 8.4], [-10.13, 1.17, 10.83], [-2.03, 5.85, 11.64], [-2.03, 5.85, 14.06], [-10.13, 3.51, 15.32], [-2.03, 5.85, 18.89], [-4.05, 7.02, 20.15], [-10.13, 3.51, 22.57], [-10.14, 1.18, 23.4], [-10.19, 1.22, 25.86], [-2.14, 5.92, 27.21], [-4.05, 7.02, 7.15], [-2.02, 8.19, 8.4], [-2.03, 8.19, 10.83], [-4.05, 9.36, 11.64], [-4.05, 9.36, 14.06], [-2.03, 10.53, 15.32], [-4.05, 9.36, 18.89], [-4.05, -0.0, 20.15], [-2.03, 10.53, 22.57], [-2.02, 8.19, 23.38], [-1.94, 8.23, 25.82], [-4.05, 9.39, 26.98], [-3.51, -0.2, 40.85], [-6.3, 0.24, 40.64], [-5.16, 1.33, 38.56], [-4.65, -1.3, 38.59], [-3.51, -0.2, 36.38], [-6.3, 0.24, 36.38], [-5.16, 1.34, 34.19], [-4.66, -1.29, 34.2], [-3.55, -0.22, 32.0], [-6.33, 0.27, 31.98], [-5.18, 1.36, 29.78], [-4.76, -1.28, 29.83], [-2.25, 7.26, 40.85], [-5.03, 7.7, 40.64], [-3.89, 8.79, 38.56], [-3.39, 6.16, 38.59], [-2.25, 7.26, 36.38], [-5.03, 7.7, 36.38], [-3.9, 8.78, 34.19], [-3.38, 6.16, 34.19], [-2.23, 7.24, 31.99], [-5.02, 7.7, 31.96], [-3.89, 8.77, 29.79], [-3.3, 6.15, 29.82], [-7.82, 8.14, 40.85], [-8.58, -1.95, 40.64], [-7.44, -0.86, 38.56], [-8.96, 7.04, 38.59], [-7.82, 8.13, 36.38], [-8.58, -1.96, 36.38], [-7.44, -0.86, 34.19], [-8.96, 7.05, 34.21], [-7.83, 8.15, 32.0], [-8.6, -1.97, 32.01], [-7.52, -0.83, 29.82], [-9.0, 7.03, 29.89], [-4.53, 5.07, 40.85], [-7.32, 5.51, 40.64], [-6.17, 6.6, 38.56], [-5.67, 3.97, 38.59], [-4.53, 5.06, 36.38], [-7.31, 5.5, 36.38], [-6.17, 6.61, 34.19], [-5.66, 3.98, 34.2], [-4.5, 5.08, 31.99], [-7.31, 5.53, 32.01], [-6.18, 6.63, 29.81], [-5.66, 4.0, 29.91], [-1.23, 2.0, 40.85], [-4.02, 2.44, 40.64], [-2.88, 3.53, 38.56], [-2.37, 0.89, 38.59], [-1.23, 1.99, 36.38], [-4.02, 2.43, 36.38], [-2.88, 3.52, 34.19], [-2.38, 0.88, 34.2], [-1.25, 1.96, 32.03], [-4.02, 2.43, 31.99], [-2.88, 3.52, 29.77], [-2.4, 0.87, 29.94], [-10.1, 5.95, 40.85], [-2.75, 9.9, 40.64], [-9.72, -3.05, 38.56], [-11.24, 4.84, 38.59], [-10.1, 5.94, 36.38], [-2.75, 9.89, 36.38], [-9.73, -3.06, 34.2], [-11.24, 4.83, 34.2], [-10.1, 5.94, 32.04], [-2.75, 9.86, 32.0], [-9.76, -3.08, 29.83], [-11.16, 4.86, 29.87], [-6.81, 2.88, 40.85], [-9.6, 3.31, 40.64], [-8.45, 4.41, 38.56], [-7.95, 1.77, 38.59], [-6.81, 2.87, 36.38], [-9.59, 3.31, 36.38], [-8.45, 4.41, 34.2], [-7.95, 1.78, 34.2], [-6.8, 2.89, 32.02], [-9.58, 3.31, 32.0], [-8.42, 4.43, 29.82], [-7.93, 1.82, 29.84], [-9.09, 0.68, 40.85], [-1.74, 4.63, 40.64], [-10.73, 2.21, 38.56], [-10.23, -0.42, 38.59], [-9.09, 0.67, 36.38], [-1.74, 4.62, 36.38], [-10.73, 2.2, 34.19], [-10.22, -0.43, 34.2], [-9.1, 0.67, 32.0], [-1.72, 4.59, 31.98], [-10.68, 2.19, 29.81], [-10.27, -0.49, 29.85]], "relaxed_positions_A": [[-8.1, 0.0, 7.15], [-6.07, 1.17, 8.4], [-6.08, 1.17, 10.83], [-8.11, 2.34, 11.64], [-8.11, 2.34, 14.06], [-6.08, 3.51, 15.32], [-8.11, 2.34, 18.89], [-10.13, 3.51, 20.15], [-6.08, 3.51, 22.57], [-6.08, 1.17, 23.37], [-6.08, 1.1, 25.82], [-8.08, 2.29, 27.17], [-10.13, 3.51, 7.15], [-8.1, 4.68, 8.4], [-8.11, 4.68, 10.83], [-10.13, 5.85, 11.64], [-10.13, 5.85, 14.06], [-8.11, 7.02, 15.32], [-10.13, 5.85, 18.89], [-10.13, -3.51, 20.15], [-8.11, 7.02, 22.57], [-8.12, 4.68, 23.39], [-8.2, 4.66, 25.86], [-10.12, 5.86, 27.41], [-4.05, 0.0, 7.15], [-2.02, 1.17, 8.4], [-2.03, 1.17, 10.83], [-4.05, 2.34, 11.64], [-4.05, 2.34, 14.06], [-2.03, 3.51, 15.32], [-4.05, 2.34, 18.89], [-6.08, 3.51, 20.15], [-2.03, 3.51, 22.57], [-2.02, 1.17, 23.36], [-1.98, 1.24, 25.79], [-4.03, 2.35, 27.08], [-6.07, 3.51, 7.15], [-4.05, 4.68, 8.4], [-4.05, 4.68, 10.83], [-6.08, 5.85, 11.64], [-6.08, 5.85, 14.06], [-4.05, 7.02, 15.32], [-6.08, 5.85, 18.89], [-8.11, 7.02, 20.15], [-4.05, 7.02, 22.57], [-4.05, 4.68, 23.34], [-4.02, 4.68, 25.77], [-6.08, 5.8, 27.03], [-8.1, 7.02, 7.15], [-6.07, 8.19, 8.4], [-6.08, 8.19, 10.83], [-6.08, -1.17, 11.64], [-6.08, -1.17, 14.06], [-4.05, 0.0, 15.32], [-6.08, -1.17, 18.89], [-8.11, 0.0, 20.15], [-4.05, 0.0, 22.57], [-6.09, 8.19, 23.34], [-6.06, 8.15, 25.76], [-5.95, -1.2, 27.23], [-12.15, 7.02, 7.15], [-8.1, -2.34, 8.4], [-8.11, -2.34, 10.83], [-10.13, -1.17, 11.64], [-10.13, -1.17, 14.06], [-8.11, 0.0, 15.32], [-10.13, -1.17, 18.89], [-2.03, 3.51, 20.15], [-8.11, 0.0, 22.57], [-8.11, -2.35, 23.41], [-8.06, -2.35, 25.9], [-10.13, -1.11, 27.18], [-2.02, 3.51, 7.15], [-10.13, 1.17, 8.4], [-10.13, 1.17, 10.83], [-2.03, 5.85, 11.64], [-2.03, 5.85, 14.06], [-10.13, 3.51, 15.32], [-2.03, 5.85, 18.89], [-4.05, 7.02, 20.15], [-10.13, 3.51, 22.57], [-10.14, 1.17, 23.39], [-10.18, 1.23, 25.84], [-2.12, 5.92, 27.21], [-4.05, 7.02, 7.15], [-2.02, 8.19, 8.4], [-2.03, 8.19, 10.83], [-4.05, 9.36, 11.64], [-4.05, 9.36, 14.06], [-2.03, 10.53, 15.32], [-4.05, 9.36, 18.89], [-4.05, 0.0, 20.15], [-2.03, 10.53, 22.57], [-2.01, 8.19, 23.37], [-1.91, 8.24, 25.82], [-4.03, 9.39, 26.96], [-3.52, -0.2, 40.9], [-6.3, 0.24, 40.68], [-5.16, 1.33, 38.6], [-4.66, -1.3, 38.64], [-3.52, -0.2, 36.43], [-6.3, 0.23, 36.43], [-5.17, 1.34, 34.21], [-4.67, -1.29, 34.23], [-3.54, -0.22, 32.01], [-6.33, 0.27, 31.98], [-5.17, 1.36, 29.79], [-4.75, -1.27, 29.83], [-2.25, 7.26, 40.9], [-5.04, 7.7, 40.68], [-3.89, 8.79, 38.6], [-3.39, 6.16, 38.64], [-2.25, 7.26, 36.43], [-5.04, 7.7, 36.43], [-3.9, 8.78, 34.2], [-3.38, 6.15, 34.21], [-2.23, 7.24, 32.0], [-5.03, 7.7, 31.96], [-3.9, 8.77, 29.77], [-3.3, 6.15, 29.8], [-7.82, 8.14, 40.9], [-8.58, -1.95, 40.68], [-7.44, -0.86, 38.6], [-8.96, 7.04, 38.64], [-7.82, 8.13, 36.43], [-8.58, -1.96, 36.43], [-7.45, -0.85, 34.2], [-8.96, 7.05, 34.23], [-7.83, 8.16, 32.02], [-8.6, -1.97, 31.99], [-7.51, -0.83, 29.81], [-9.01, 7.03, 29.88], [-4.53, 5.07, 40.9], [-7.32, 5.51, 40.68], [-6.17, 6.6, 38.6], [-5.67, 3.97, 38.64], [-4.53, 5.06, 36.43], [-7.32, 5.5, 36.43], [-6.17, 6.61, 34.2], [-5.66, 3.98, 34.22], [-4.51, 5.08, 31.99], [-7.32, 5.54, 31.99], [-6.17, 6.64, 29.79], [-5.67, 4.0, 29.88], [-1.24, 2.0, 40.9], [-4.02, 2.43, 40.68], [-2.88, 3.53, 38.6], [-2.38, 0.89, 38.64], [-1.24, 1.99, 36.43], [-4.02, 2.43, 36.43], [-2.88, 3.52, 34.21], [-2.38, 0.88, 34.23], [-1.25, 1.96, 32.03], [-4.03, 2.43, 32.01], [-2.89, 3.51, 29.78], [-2.4, 0.87, 29.92], [-10.1, 5.95, 40.9], [-2.76, 9.9, 40.68], [-9.72, -3.05, 38.6], [-11.24, 4.84, 38.64], [-10.1, 5.94, 36.43], [-2.76, 9.89, 36.43], [-9.73, -3.07, 34.21], [-11.24, 4.83, 34.23], [-10.1, 5.94, 32.05], [-2.75, 9.86, 31.99], [-9.77, -3.08, 29.81], [-11.17, 4.86, 29.87], [-6.81, 2.88, 40.9], [-9.6, 3.31, 40.68], [-8.45, 4.41, 38.6], [-7.95, 1.77, 38.64], [-6.81, 2.87, 36.43], [-9.6, 3.31, 36.43], [-8.45, 4.41, 34.21], [-7.96, 1.78, 34.21], [-6.8, 2.9, 32.02], [-9.58, 3.32, 31.98], [-8.41, 4.43, 29.81], [-7.94, 1.82, 29.81], [-9.09, 0.68, 40.9], [-1.74, 4.63, 40.68], [-10.73, 2.21, 38.6], [-10.23, -0.42, 38.64], [-9.09, 0.67, 36.43], [-1.74, 4.62, 36.43], [-10.73, 2.2, 34.2], [-10.22, -0.43, 34.22], [-9.1, 0.67, 31.99], [-1.72, 4.59, 31.97], [-10.68, 2.18, 29.8], [-10.27, -0.49, 29.82]], "largest_force_eV_per_A": 0.035}, "notes_on_the_results": {"warnings": ["The Fermi level has reached r²SCAN's own conduction band, whose carriers hold it back, so the barriers are less sure. The edges are read just behind the relaxed atoms."]}, "run_times": ["structure search with the learned potential PET-MAD and D3 (192 atoms): 191 s on 16 vCPUs (AMD EPYC).", "r²SCAN+rVV10 potentials and edges of a bulk crystal in our DFT code (6 atoms): 5 s on 16 vCPUs (AMD EPYC).", "HSE06 band edges of a bulk crystal in our DFT code (6 atoms): 15 s on 16 vCPUs (AMD EPYC).", "r²SCAN+rVV10 relaxation of a slab in our DFT code, 3 runs (96 to 192 atoms): 85 to 495 s each on 16 vCPUs (AMD EPYC).", "r²SCAN+rVV10 single point of a slab in our DFT code (192 atoms): 558 s on 60 vCPUs (AMD EPYC).", "r²SCAN+rVV10 single point of a slab in our DFT code, 2 runs (96 atoms): 105 to 208 s each on 16 vCPUs (AMD EPYC)."]}